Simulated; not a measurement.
{"material": "P6/mmm TaB₂(0001) on 4H SiC(0001)A", "family": "metals on semiconductors and insulators", "design": {"substrate": "SiC 4H", "film": "TaB2", "fit": 1}, "method": "One abrupt interface between two stoichiometric slabs in vacuum, at 0 K, with the film strained to the substrate. Indices are on the axes of each space group's standard setting. Each crystal was relaxed beforehand in r²SCAN+rVV10 in VASP. The learned potential PET-MAD ranked its faces and endings, and with D3 chose the arrangement, and but for magnetic metals and some other magnets set the film's thinning and inner displacements and each slab's far face, which DFT holds as they are. r²SCAN+rVV10 in our DFT code (PAW, 480 eV, dipole correction) relaxed up to 6 Å on each side of the interface, and the same atoms of each slab alone, for up to three pairs of endings. The values are those of the pair with the highest work of separation less the cost of its two cuts, which is the potential's less what the bare slabs gain in DFT. Band edges are those of the unstrained bulk crystals in HSE06, plus any spin–orbit shift from r²SCAN in VASP, lined up by the atoms' potentials in each slab's middle, and followed to the interface along any field there.", "check_against_measurements": {"summary": "The barriers were compared with published measurements on 249 pairs, whatever face was measured and with a pair's two barriers related by its measured gap, and were 0.45 eV off for electrons and 0.53 for holes (root mean square), with the largest misses on wide gaps. Their differences between two substrates under one metal beat predicting none, though for electrons only narrowly without the gaps of over 5 eV, but those between two metals on one substrate didn't: they were 0.44 eV off against 0.38, though 70% of those measured at 0.2 eV or more had the right sign. The works were compared with those of 62 pairs, mostly from liquid drops on ceramics or glass and then raised by 28% (the median by which the solid metals' calculated surface energies exceed their liquids' measured surface tensions), and were 0.76 J/m² too high on average, most of all on nitrides, SiC and diamond, and their differences were worse than predicting none (1.04 against 0.54 J/m²). The dipole is unchecked. Where two metals' barriers were calculated to differ by 0.65 eV or more, the measured difference was typically a third of that, so a ranking of metals is the calculation's, and may not hold in real contacts. The 25 electron barriers that were calculated at 0.6 eV or less, with 1.5 eV or more for holes, were 0.5 eV too low on average. About a fifth of the library was added after this comparison: most of its magnets, ordered alloys and semimetals, every crystal of over 24 atoms, and those with Pr, Nd or a noble gas. Eleven electron barriers with those metals, seven of them Cr's, were then 0.77 eV off, or 0.43 without Cr on BN, which was 2.2 eV too low. Three more were stopped unfinished.", "properties": {"electron barrier": {"bar": "missed, with an error in a change of substrate of 0.63 eV, against a bar of 0.40 and 1.31 for predicting no change", "least_change_taken_as_resolved": "0.65 eV"}, "hole barrier": {"bar": "missed, with an error in a change of substrate of 0.80 eV, against a bar of 0.40 and 1.71 for predicting no change", "least_change_taken_as_resolved": "0.8 eV"}}, "failed": {"a barrier's change between two metals on one substrate": "an error of 0.44 eV, against a bar of 0.40 and 0.38 for predicting no change", "work of separation": "an error in a change of 1.04 J/m², against a bar of 0.45 and 0.54 for predicting no change"}}, "known_limit": "Against measurements of liquid metals on crystals with a gap, this method's works of separation did worse than predicting no change. They are those of ideal, clean faces, and can be many times the measured ones, above all on diamond, SiC and nitrides.", "warnings": ["Nothing tests how far the two crystals would react in time, or whether this interface could be grown. Other faces, endings or oxygen contents can give very different values."], "caution": "Some of these results are doubtful; see the notes after them.", "substrate": {"formula": "SiC", "space_group": "P6_3mc (4H)", "lattice_lengths_A": [3.074, 3.074, 10.063], "face": "(0001)A", "cells_in_the_ending": 4, "outer_planes_before_relaxing": "Si₃, C₄ at 0.6 Å, Si₄ at 2.5 Å", "on_the_relaxed_bare_face": "each element's outermost atom lies at a depth of 0.0 Å for Si and 0.2 Å for C", "hse06_gap_eV": 3.14, "r2scan_rvv10_gap_without_spin_orbit_coupling_eV": 2.57, "spin_orbit_coupling_included": false, "bare_ionisation_energy_eV": 5.19, "bare_electron_affinity_eV": 2.05}, "film": {"formula": "TaB2", "space_group": "P6/mmm", "lattice_lengths_A": [3.082, 3.082, 3.31], "face": "(0001)", "cells_in_the_ending": 1, "outer_planes_before_relaxing": "Ta, B₂ at 1.7 Å", "on_the_relaxed_bare_face": "each element's outermost atom lies at a depth of 0.0 Å for Ta and 1.5 Å for B", "note": "The lattice lengths are the unstrained crystal's, and the bare levels the strained film's.", "bare_work_function_eV": 4.91}, "fit": "4 cells of TaB₂(0001) on 4 of SiC(0001)A, with [2-1-10] along [11-20], in 32.7 Å² and 128 atoms; the film is strained by −0.3% and −0.3% in the plane and +0.4% along its normal", "values": {"electron_barrier_eV": 1.62, "hole_barrier_eV": 1.52, "work_of_separation_J_per_m2": 5.48, "shortest_distance_across_A": 2.29, "interface_dipole_eV": 1.24}, "standard_errors": {}, "definitions": {"electron_barrier_eV": "The substrate's conduction edge less the Fermi level.", "hole_barrier_eV": "The Fermi level less the substrate's valence edge.", "work_of_separation_J_per_m2": "The energy to part the interface into two relaxed slabs, with the film still strained.", "shortest_distance_across_A": "The shortest distance between an atom of the substrate and one of the film.", "interface_dipole_eV": "How far joining raises the film's levels against the substrate's, from where a common vacuum level puts them."}, "search": ["the learned potential PET-MAD, with D3's dispersion, relaxed 48 placings of 6 pairs of endings, and has a work of separation of 5.24 J/m² for this one", "SiC(0001)A is made neutral by a partly filled outer plane, and ends, before relaxing and in 4 cells of its face, in Si₃, C₄ at 0.6 Å, Si₄ at 2.5 Å", "TaB₂ ends, before relaxing and in one cell of its face, in Ta, B₂ at 1.7 Å"], "other_endings": ["in the same DFT with SiC ending in C, Si₄ at 1.9 Å, C₄ at 2.5 Å, which ranks 0.95 J/m² behind: electron barrier 1.12 eV, hole barrier 2.02 eV, dipole −0.70 eV and work of separation 4.76 J/m², with a bare ionisation energy of 7.63 eV for SiC and Ta–C nearest across (its joined cell's furthest atom, of C, moved 0.33 Å; less sure, for a field in a slab, states deep in a bare slab's gap and a rearranged bare slab)", "in the same DFT with SiC ending in C, Si₄ at 1.9 Å, C₄ at 2.5 Å, which ranks 1.00 J/m² behind: electron barrier 1.12 eV, hole barrier 2.02 eV, dipole −0.52 eV and work of separation 4.71 J/m², with a bare ionisation energy of 7.45 eV for SiC and Ta–C nearest across (its joined cell's furthest atom, of C, moved 0.35 Å; less sure, for a field in a slab, states deep in a bare slab's gap and a rearranged bare slab)"], "bonding": "shortest distance across 2.29 Å (Ta–C, the film's atom first); contacts within 1.17 times their covalent radii and 0.7 Å of both atoms' shortest: Ta–C 12.2 per nm² at 2.29–2.44 Å, Ta–Si 27.5 per nm² at 2.61–2.68 Å", "structure": {"cell_A": [[6.148, 0.0, 0.0], [-3.074, 5.324, 0.0], [0.0, 0.0, 50.4]], "symbols": "Si C C C C Si Si Si Si C C C C Si Si Si Si C C C C Si Si Si Si C C C C Si Si Si Si C C C C Si Si Si Si C C C C Si Si Si Si C C C C Si Si Si Si C C C C Si Si Si Si C C C C Si Si Si Si C C C C Si Si Si B B Ta B B Ta B B Ta B B Ta B B Ta B B Ta B B Ta B B Ta B B Ta B B Ta B B Ta B B Ta B B Ta B B Ta B B Ta B B Ta", "substrate_atoms": 80, "positions_from_the_learned_potential_A": [[3.07, 1.77, 6.53], [4.51, 0.94, 7.45], [3.07, 3.44, 7.45], [1.63, 0.94, 7.46], [-0.0, 3.55, 7.59], [3.07, 5.32, 7.8], [-1.46, 2.71, 8.15], [-0.0, 5.22, 8.15], [1.45, 2.71, 8.15], [3.07, 5.32, 9.85], [4.6, 2.66, 10.03], [3.07, 0.01, 10.03], [1.54, 2.66, 10.03], [1.55, 4.44, 10.59], [3.07, 1.77, 10.63], [-1.55, 4.44, 10.59], [-0.0, 1.76, 10.59], [1.54, 4.44, 12.5], [3.07, 1.77, 12.5], [-1.54, 4.44, 12.5], [-0.0, 1.77, 12.5], [0.0, 0.0, 13.12], [-1.54, 2.66, 13.12], [3.07, -0.0, 13.12], [1.54, 2.66, 13.12], [0.0, 0.0, 15.0], [-1.54, 2.66, 15.0], [3.07, -0.0, 15.0], [1.54, 2.66, 15.0], [4.61, 0.89, 15.63], [3.07, 3.55, 15.63], [1.54, 0.89, 15.63], [-0.0, 3.55, 15.63], [4.61, 0.89, 17.53], [3.07, 3.55, 17.53], [1.54, 0.89, 17.53], [-0.0, 3.55, 17.53], [0.0, 0.0, 18.15], [-1.54, 2.66, 18.15], [3.07, -0.0, 18.15], [1.54, 2.66, 18.15], [0.0, 0.0, 20.04], [-1.54, 2.66, 20.04], [3.07, -0.0, 20.04], [1.54, 2.66, 20.04], [1.54, 4.44, 20.67], [3.07, 1.77, 20.67], [-1.54, 4.44, 20.67], [-0.0, 1.77, 20.67], [1.54, 4.44, 22.56], [3.07, 1.77, 22.56], [-1.54, 4.44, 22.56], [-0.0, 1.77, 22.56], [0.0, 0.0, 23.18], [-1.54, 2.66, 23.18], [3.07, -0.0, 23.18], [1.54, 2.66, 23.18], [0.0, 0.0, 25.07], [-1.54, 2.66, 25.07], [3.07, -0.0, 25.07], [1.54, 2.66, 25.07], [4.61, 0.88, 25.69], [3.07, 3.55, 25.69], [1.54, 0.89, 25.72], [0.01, 3.55, 25.69], [4.61, 0.88, 27.57], [3.06, 3.56, 27.57], [1.54, 0.89, 27.62], [0.01, 3.56, 27.57], [3.05, 5.31, 28.24], [-1.54, 2.66, 28.11], [0.02, 5.31, 28.24], [1.54, 2.69, 28.24], [3.06, 5.32, 30.1], [4.61, 2.66, 29.99], [0.01, 5.32, 30.1], [1.54, 2.68, 30.1], [3.06, 1.77, 30.47], [-1.54, 4.45, 30.47], [0.01, 1.77, 30.47], [0.0, 1.77, 43.87], [4.61, 0.89, 43.87], [4.61, 2.66, 42.24], [-0.0, 1.78, 40.6], [4.61, 0.89, 40.6], [4.61, 2.66, 38.96], [-0.0, 1.78, 37.29], [4.61, 0.89, 37.29], [4.61, 2.66, 35.64], [0.0, 1.77, 34.0], [4.61, 0.88, 33.98], [4.61, 2.66, 32.45], [3.07, 1.77, 43.87], [1.54, 0.89, 43.87], [1.54, 2.66, 42.24], [3.07, 1.78, 40.6], [1.53, 0.89, 40.6], [1.54, 2.66, 38.96], [3.07, 1.78, 37.29], [1.54, 0.89, 37.29], [1.54, 2.66, 35.65], [3.07, 1.77, 34.0], [1.53, 0.89, 33.96], [1.54, 2.68, 32.38], [-1.54, 4.44, 43.87], [3.07, 3.55, 43.87], [3.07, 5.32, 42.24], [-1.54, 4.44, 40.6], [3.07, 3.55, 40.6], [6.15, 0.0, 38.96], [-1.54, 4.44, 37.29], [3.07, 3.55, 37.29], [6.15, 0.0, 35.65], [-1.54, 4.45, 34.0], [3.07, 3.55, 33.99], [3.06, 5.32, 32.39], [1.54, 4.44, 43.87], [-0.0, 3.55, 43.87], [-0.0, 5.32, 42.24], [1.53, 4.44, 40.6], [-0.0, 3.55, 40.6], [3.07, 0.0, 38.96], [1.54, 4.44, 37.29], [-0.0, 3.55, 37.29], [3.07, 0.0, 35.65], [1.54, 4.44, 33.98], [0.0, 3.55, 33.98], [0.01, 5.32, 32.38]], "relaxed_positions_A": [[3.07, 1.77, 6.53], [4.51, 0.94, 7.45], [3.07, 3.44, 7.45], [1.63, 0.94, 7.46], [-0.0, 3.55, 7.59], [3.07, 5.32, 7.8], [-1.46, 2.71, 8.15], [-0.0, 5.22, 8.15], [1.45, 2.71, 8.15], [3.07, 5.32, 9.85], [4.6, 2.66, 10.03], [3.07, 0.01, 10.03], [1.54, 2.66, 10.03], [1.55, 4.44, 10.59], [3.07, 1.77, 10.63], [-1.55, 4.44, 10.59], [-0.0, 1.76, 10.59], [1.54, 4.44, 12.5], [3.07, 1.77, 12.5], [-1.54, 4.44, 12.5], [0.0, 1.77, 12.5], [0.0, 0.0, 13.12], [-1.54, 2.66, 13.12], [3.07, 0.0, 13.12], [1.54, 2.66, 13.12], [0.0, 0.0, 15.0], [-1.54, 2.66, 15.0], [3.07, 0.0, 15.0], [1.54, 2.66, 15.0], [4.61, 0.89, 15.63], [3.07, 3.55, 15.63], [1.54, 0.89, 15.63], [0.0, 3.55, 15.63], [4.61, 0.89, 17.53], [3.07, 3.55, 17.53], [1.54, 0.89, 17.53], [0.0, 3.55, 17.53], [0.0, 0.0, 18.15], [-1.54, 2.66, 18.15], [3.07, 0.0, 18.15], [1.54, 2.66, 18.15], [0.0, 0.0, 20.04], [-1.54, 2.66, 20.04], [3.07, 0.0, 20.04], [1.54, 2.66, 20.04], [1.54, 4.44, 20.67], [3.07, 1.77, 20.67], [-1.54, 4.44, 20.67], [0.0, 1.77, 20.67], [1.54, 4.44, 22.56], [3.07, 1.77, 22.56], [-1.54, 4.44, 22.56], [0.0, 1.77, 22.56], [0.0, 0.0, 23.18], [-1.54, 2.66, 23.18], [3.07, 0.0, 23.18], [1.54, 2.66, 23.18], [0.0, 0.0, 25.07], [-1.54, 2.66, 25.07], [3.07, 0.0, 25.07], [1.54, 2.66, 25.07], [4.61, 0.88, 25.69], [3.07, 3.55, 25.69], [1.54, 0.89, 25.72], [0.0, 3.55, 25.69], [4.61, 0.88, 27.58], [3.07, 3.55, 27.58], [1.54, 0.89, 27.62], [0.0, 3.55, 27.58], [3.05, 5.31, 28.25], [-1.54, 2.66, 28.13], [0.02, 5.31, 28.25], [1.54, 2.69, 28.25], [3.05, 5.31, 30.12], [4.61, 2.66, 30.03], [0.02, 5.31, 30.12], [1.54, 2.68, 30.12], [3.05, 1.76, 30.49], [-1.54, 4.47, 30.49], [0.03, 1.76, 30.49], [0.0, 1.77, 43.92], [4.61, 0.88, 43.92], [4.61, 2.66, 42.29], [-0.0, 1.77, 40.65], [4.61, 0.89, 40.65], [4.61, 2.66, 39.01], [-0.0, 1.77, 37.35], [4.61, 0.89, 37.35], [4.61, 2.66, 35.71], [0.0, 1.77, 34.03], [4.61, 0.89, 34.02], [4.61, 2.66, 32.46], [3.08, 1.77, 43.92], [1.54, 0.88, 43.92], [1.54, 2.66, 42.29], [3.07, 1.77, 40.65], [1.54, 0.89, 40.65], [1.54, 2.66, 39.01], [3.07, 1.77, 37.35], [1.54, 0.89, 37.35], [1.54, 2.67, 35.7], [3.07, 1.77, 34.02], [1.53, 0.89, 34.0], [1.54, 2.68, 32.41], [-1.53, 4.44, 43.92], [3.08, 3.55, 43.92], [3.07, 5.32, 42.29], [-1.54, 4.44, 40.65], [3.07, 3.55, 40.65], [6.15, 0.0, 39.01], [-1.54, 4.44, 37.35], [3.07, 3.55, 37.35], [6.14, -0.01, 35.7], [-1.54, 4.44, 34.02], [3.07, 3.55, 34.03], [3.05, 5.31, 32.41], [1.54, 4.44, 43.92], [0.0, 3.55, 43.92], [-0.0, 5.32, 42.29], [1.54, 4.44, 40.65], [-0.0, 3.55, 40.65], [3.07, 0.0, 39.01], [1.54, 4.44, 37.35], [-0.0, 3.55, 37.35], [3.08, -0.0, 35.7], [1.54, 4.44, 34.0], [-0.0, 3.55, 34.02], [0.01, 5.32, 32.42]], "largest_force_eV_per_A": 0.015}, "notes_on_the_results": {"warnings": ["Alone, the slab of SiC carries a field, by which its bare levels were moved 0.28 eV.", "Alone, the slab of SiC has states deep in its gap, as a face that isn't fully reconstructed does. Its bare levels, the dipole and the work may therefore be far from a real surface's, and so may the line-up where the crystals hardly bond."]}, "run_times": ["structure search with the learned potential PET-MAD and D3 (128 atoms): 422 s on 16 vCPUs (AMD EPYC).", "r²SCAN+rVV10 potentials and edges of a bulk crystal in our DFT code (8 atoms): 9 s on 16 vCPUs (AMD EPYC).", "HSE06 band edges of a bulk crystal in our DFT code (8 atoms): 6 s on 16 vCPUs (AMD EPYC).", "r²SCAN+rVV10 relaxation of a slab in our DFT code, 7 runs (48 to 128 atoms): 73 to 341 s each on 16 vCPUs (AMD EPYC, Intel Xeon).", "r²SCAN+rVV10 single point of a slab in our DFT code, 7 runs (48 to 128 atoms): 58 to 254 s each on 16 vCPUs (AMD EPYC, Intel Xeon)."]}